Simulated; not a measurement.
{"title": "Ordered monolayers of R–OH (R = 1H,1H,2H,2H-perfluorodecyl) on bare TiN(100)", "method": "Plane-wave PAW DFT in VASP 6.6.1, at 0 K with no vibrations. rev-vdW-DF2 relaxed the structures, and r²SCAN+rVV10, optB88-vdW and BEEF-vdW are single points on those. The three vdW-DFs use VASP's recommended PAW datasets at 500 eV, and r²SCAN+rVV10 harder ones at 600 eV. The single points have real-space projectors, a dipole correction and on a metal a finer mesh of k-points than the relaxations. Smearing is Gaussian, of 0.15 eV on a metal and otherwise 0.03, and energies are extrapolated to none. At each density, rigid molecules with extended chains were packed from random starts, the learned potential PET-MAD-S with D3 relaxed and varied the best of those, and DFT relaxed the lowest few. The free molecule is the lowest of up to four conformers, with its chain extended.", "known_errors": "This kind of calculation missed our marks against measured monolayers, each of which was compared at its measured density, or else at the one with the lowest energy per molecule. For 33 layers the change of work function was off by 0.5 to 0.6 eV (69 to 87%, by the functional), mostly too negative, which is about as poor as guessing one value. Only 8 of those were measured from a clean face, and there rev-vdW-DF2 was off by 0.4 eV (56%). The tilts of 22 were off by 23° (109%), mostly too large. The thicknesses of 13 were off by 18%, and the densities of 18 by 19%, both mostly too small. The energies are unchecked. A second, harder search of 55 random layers found a packing over 0.1 eV lower for 3 of them, by up to 0.3 eV (16%). It moved their changes of work function, which depend strongly on the packing, by about 0.14 eV (12%) on average, and by up to 1.6 eV. Finer k-points moved 16 layers' energies by at most 0.02 eV (0.3% on average). The layer is a perfect crystal with at most three molecules in its cell, on a flat face. So small a cell can space the heads unevenly, which overstates a layer's crowding. A real layer has disordered chains, domains and pinholes, and may rebuild the face, as thiolates do on Cu, Ag and Au by binding adatoms. The search started from the stated form of the head, with acidic protons free to move, so another form may be lower. No barrier to forming the layer, or to its falling apart, was calculated. The energies leave out the entropy that a gas loses on binding, and any solvent, so they don't by themselves say which density forms. ", "face": {"name": "bare TiN(100)", "made": "The slab was cut from the bulk crystal, with 4 atomic layers. The lowest 2 are held at the bulk's places. It keeps the lattice constants of r²SCAN+rVV10, and was relaxed again in each layer's own cell."}, "molecule": {"formula": "C₁₀H₅F₁₇O", "smiles": "OCCC(F)(F)C(F)(F)C(F)(F)C(F)(F)C(F)(F)C(F)(F)C(F)(F)C(F)(F)F", "R": "1H,1H,2H,2H-perfluorodecyl"}, "equation": "R–OH → RO* + ½ H₂", "notation": "* marks what is on the face, and a negative energy is downhill from the clean face and the gas. A tilt is from the face's normal, and the thickness runs from the clean face's highest atom to each molecule's highest, both other than H, and is averaged over the cell's molecules. The change of work function is that of the vacuum level over the face, against that under the slab.", "layers": [{"molecules_per_nm²": 3.74, "area_per_molecule_Å²": 26.8, "molecules_in_the_cell": 2, "k_points": "7×5", "energy_of_the_equation_per_molecule_eV": {"rev-vdW-DF2": -1.89, "r²SCAN+rVV10": -2.28, "optB88-vdW": -2.55, "BEEF-vdW": -2.05}, "energy_per_area_in_rev-vdW-DF2_eV_per_nm²": -7.1, "change_of_work_function_eV": {"rev-vdW-DF2": 1.91, "r²SCAN+rVV10": 2.11, "optB88-vdW": 1.96, "BEEF-vdW": 2.07}, "work_function_of_the_clean_slab_eV": {"rev-vdW-DF2": 3.18, "r²SCAN+rVV10": 2.78, "optB88-vdW": 3.19, "BEEF-vdW": 3.14}, "tilt_of_each_tail_degrees": [26, 27], "thickness_Å": 14.4, "gauche_bonds_within_the_cell's_tails": 0, "each_molecule's_bonds_to_the_face_Å": ["O–Ti 1.85", "O–Ti 1.83"], "packings_relaxed_with_the_potential": 78, "DFT's_other_packings_above_it_eV_per_molecule": [0.04, 0.04]}, {"molecules_per_nm²": 3.2, "area_per_molecule_Å²": 31.2, "molecules_in_the_cell": 2, "k_points": "5×6", "energy_of_the_equation_per_molecule_eV": {"rev-vdW-DF2": -1.93, "r²SCAN+rVV10": -2.32, "optB88-vdW": -2.52, "BEEF-vdW": -1.93}, "energy_per_area_in_rev-vdW-DF2_eV_per_nm²": -6.2, "change_of_work_function_eV": {"rev-vdW-DF2": 0.82, "r²SCAN+rVV10": 1.0, "optB88-vdW": 0.86, "BEEF-vdW": 0.96}, "work_function_of_the_clean_slab_eV": {"rev-vdW-DF2": 3.18, "r²SCAN+rVV10": 2.79, "optB88-vdW": 3.19, "BEEF-vdW": 3.14}, "tilt_of_each_tail_degrees": [32, 34], "thickness_Å": 13.2, "gauche_bonds_within_the_cell's_tails": 1, "each_molecule's_bonds_to_the_face_Å": ["O–Ti 1.89", "O–Ti 1.87, F–Ti 2.59"], "packings_relaxed_with_the_potential": 80, "DFT's_other_packings_above_it_eV_per_molecule": [0.02, 0.02]}, {"molecules_per_nm²": 2.8, "area_per_molecule_Å²": 35.7, "molecules_in_the_cell": 1, "k_points": "7×8", "energy_of_the_equation_per_molecule_eV": {"rev-vdW-DF2": -1.85, "r²SCAN+rVV10": -2.19, "optB88-vdW": -2.44, "BEEF-vdW": -1.97}, "energy_per_area_in_rev-vdW-DF2_eV_per_nm²": -5.2, "change_of_work_function_eV": {"rev-vdW-DF2": 0.79, "r²SCAN+rVV10": 0.96, "optB88-vdW": 0.84, "BEEF-vdW": 0.92}, "work_function_of_the_clean_slab_eV": {"rev-vdW-DF2": 3.2, "r²SCAN+rVV10": 2.79, "optB88-vdW": 3.19, "BEEF-vdW": 3.15}, "tilt_of_each_tail_degrees": [48], "thickness_Å": 12.1, "gauche_bonds_within_the_cell's_tails": 0, "each_molecule's_bonds_to_the_face_Å": ["O–Ti 1.86"], "packings_relaxed_with_the_potential": 69, "DFT's_other_packings_above_it_eV_per_molecule": [0.01, 0.1]}], "between_the_densities": {"molecules_per_nm²_with_the_lowest_energy_per_molecule": {"rev-vdW-DF2": 3.2, "r²SCAN+rVV10": 3.2, "optB88-vdW": 3.74, "BEEF-vdW": 3.74}, "one_density_is_within_0.05_eV_of_the_lowest_in_every_method": true, "energy_of_each_added_molecule_eV": {"from 2.80 to 3.20 per nm²": {"rev-vdW-DF2": -2.5, "r²SCAN+rVV10": -3.2, "optB88-vdW": -3.1, "BEEF-vdW": -1.7}, "from 3.20 to 3.74 per nm²": {"rev-vdW-DF2": -1.6, "r²SCAN+rVV10": -2.1, "optB88-vdW": -2.7, "BEEF-vdW": -2.8}}, "note": "An added molecule's energy is a small difference between two layers, which magnifies their errors several times."}, "structure_of_one_layer": {"molecules_per_nm²": 3.2, "cell_Å": [[-5.799, 7.456, 0.0], [-5.799, -3.314, 0.0], [0.0, 0.0, 42.0]], "atoms_Å": ["Ti -6.21 -1.24 1.00 held", "N -4.14 -0.83 1.00 held", "Ti -4.14 -0.83 3.11 held", "N -2.07 -0.41 3.11 held", "Ti -2.07 -0.43 5.22", "N 0.01 0.01 5.25", "Ti -0.00 -0.01 7.23", "N -2.92 3.72 7.33", "Ti -4.56 1.24 1.00 held", "N -2.49 1.66 1.00 held", "Ti -2.49 1.66 3.11 held", "N -6.21 -1.24 3.11 held", "Ti -6.21 -1.22 5.23", "N -4.14 -0.83 5.25", "Ti -4.14 -0.82 7.27", "N -7.04 2.91 7.31", "Ti -9.53 4.56 1.00 held", "N -7.46 4.97 1.00 held", "Ti -7.46 4.97 3.11 held", "N -5.38 5.38 3.11 held", "Ti -5.42 5.38 5.22", "N -9.12 2.48 5.24", "Ti -9.11 2.49 7.23", "N -6.21 -1.25 7.38", "Ti -2.07 -0.41 1.00 held", "N 0.00 0.00 1.00 held", "Ti 0.00 0.00 3.11 held", "N -9.53 4.56 3.11 held", "Ti -9.50 4.57 5.22", "N -7.46 4.97 5.27", "Ti -7.46 4.96 7.54", "N -4.55 1.25 7.37", "Ti -7.04 2.90 1.00 held", "N -4.97 3.31 1.00 held", "Ti -4.97 3.31 3.11 held", "N -2.90 3.73 3.11 held", "Ti -2.86 3.73 5.22", "N -6.63 0.83 5.28", "Ti -6.62 0.82 7.54", "N -9.54 4.55 7.36", "Ti -5.38 5.38 1.00 held", "N -9.11 2.49 1.00 held", "Ti -9.11 2.49 3.11 held", "N -7.04 2.90 3.11 held", "Ti -7.04 2.90 5.22", "N -4.96 3.32 5.24", "Ti -4.98 3.31 7.23", "N -2.06 -0.40 7.34", "Ti -2.90 3.73 1.00 held", "N -6.63 0.83 1.00 held", "Ti -6.63 0.83 3.11 held", "N -4.56 1.24 3.11 held", "Ti -4.58 1.23 5.23", "N -2.49 1.65 5.25", "Ti -2.48 1.67 7.24", "N -5.37 5.39 7.36", "O -6.86 0.98 9.41", "C -8.02 1.45 10.02", "C -7.76 1.92 11.46", "C -9.06 2.31 12.12", "F -9.93 1.23 12.13", "F -9.70 3.33 11.41", "C -8.92 2.82 13.58", "F -8.03 3.85 13.58", "F -8.41 1.80 14.34", "C -10.25 3.32 14.26", "F -10.58 4.54 13.72", "F -11.26 2.44 14.00", "C -10.13 3.49 15.81", "F -10.13 2.24 16.37", "F -8.95 4.11 16.10", "C -11.30 4.32 16.45", "F -11.05 5.64 16.23", "F -12.48 3.99 15.84", "C -11.45 4.08 17.99", "F -12.13 2.91 18.18", "F -10.21 3.96 18.55", "C -12.21 5.24 18.72", "F -13.24 5.67 17.93", "F -11.34 6.27 18.93", "C -12.81 4.84 20.11", "F -13.27 5.96 20.72", "F -13.85 3.98 19.96", "F -11.87 4.27 20.88", "H -8.42 2.35 9.48", "H -8.81 0.67 10.01", "H -7.07 2.77 11.46", "H -7.32 1.10 12.04", "O -7.45 5.04 9.41", "C -6.84 5.91 10.30", "C -7.82 6.44 11.36", "C -8.84 7.42 10.85", "F -9.62 6.86 9.83", "F -8.24 8.54 10.30", "C -9.93 7.92 11.88", "F -10.86 6.92 12.00", "F -10.53 9.03 11.35", "C -9.43 8.28 13.32", "F -8.94 7.14 13.90", "F -8.42 9.20 13.23", "C -10.56 8.86 14.26", "F -10.98 10.05 13.75", "F -11.61 7.98 14.25", "C -10.15 9.10 15.76", "F -9.63 7.95 16.28", "F -9.19 10.07 15.80", "C -11.35 9.54 16.68", "F -11.94 10.64 16.13", "F -12.27 8.52 16.72", "C -10.97 9.88 18.16", "F -10.24 11.03 18.18", "F -10.23 8.87 18.70", "C -12.21 10.09 19.10", "F -11.77 10.58 20.28", "F -13.08 10.98 18.57", "F -12.85 8.93 19.33", "H -6.02 5.40 10.84", "H -6.37 6.78 9.78", "H -7.24 6.95 12.15", "H -8.35 5.60 11.82"]}, "run_times": ["rev-vdW-DF2 relaxation of a molecule in VASP, with the learned potential PET-MAD-S choosing the steps, 2 runs (33 atoms): 599 to 876 s each on 32 vCPUs (AMD EPYC).", "single points of a molecule in VASP, in rev-vdW-DF2, optB88-vdW, BEEF-vdW (33 atoms): 692 s on 32 vCPUs (AMD EPYC).", "single points of a molecule in VASP, in r²SCAN+rVV10 (33 atoms): 335 s on 32 vCPUs (AMD EPYC).", "rev-vdW-DF2 relaxation of a molecule in VASP, with the learned potential PET-MAD-S choosing the steps (2 atoms): 160 s on 8 vCPUs (AMD EPYC).", "single points of a molecule in VASP, in rev-vdW-DF2, optB88-vdW, BEEF-vdW (2 atoms): 206 s on 8 vCPUs (AMD EPYC).", "single points of a molecule in VASP, in r²SCAN+rVV10 (2 atoms): 183 s on 8 vCPUs (AMD EPYC).", "search over packings with the learned potential PET-MAD-S and D3, 2 runs (112 to 120 atoms): 926 to 963 s each on 32 vCPUs (AMD EPYC).", "rev-vdW-DF2 relaxation in VASP, with the learned potential PET-MAD-S choosing the steps, 11 runs (56 to 120 atoms): 2,815 to 14,538 s each on 32 vCPUs (AMD EPYC).", "rev-vdW-DF2 relaxation in VASP, with the learned potential PET-MAD-S choosing the steps, 6 runs (32 to 48 atoms): 1,388 to 3,537 s each on 16 vCPUs (AMD EPYC).", "single points in VASP, in rev-vdW-DF2, optB88-vdW, BEEF-vdW, 6 runs (56 to 120 atoms): 3,208 to 9,075 s each on 32 vCPUs (AMD EPYC, Intel Xeon).", "single points in VASP, in rev-vdW-DF2, optB88-vdW, BEEF-vdW, 4 runs (32 to 48 atoms): 2,397 to 7,502 s each on 16 vCPUs (AMD EPYC, Intel Xeon).", "single points in VASP, in r²SCAN+rVV10, 6 runs (32 to 120 atoms): 4,463 to 16,478 s each on 32 vCPUs (AMD EPYC).", "single points in VASP, in rev-vdW-DF2, with spin, 3 runs (64 to 120 atoms): 1,572 to 3,703 s each on 32 vCPUs (AMD EPYC).", "search over packings with the learned potential PET-MAD-S and D3 (64 atoms): 463 s on 16 vCPUs (AMD EPYC)."]}